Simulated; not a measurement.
{"material": "Pmc2₁ ScAlN₂(010) [wurtzite (10-10)] on Fm-3m KI(100)", "family": "junctions of semiconductors and insulators", "design": {"substrate": "KI", "film": "ScAlN2", "fit": 1}, "method": "One abrupt interface between two stoichiometric slabs in vacuum, at 0 K, with the film strained to the substrate. Indices are on the axes of each space group's standard setting. Each crystal was relaxed beforehand in r²SCAN+rVV10 in VASP. The learned potential PET-MAD ranked its faces and endings, and with D3 chose the arrangement, and but for magnetic metals and some other magnets set the film's thinning and inner displacements and each slab's far face, which DFT holds as they are. r²SCAN+rVV10 in our DFT code (PAW, 480 eV, dipole correction) relaxed up to 6 Å on each side of the interface, and the same atoms of each slab alone, for up to three pairs of endings. The values are those of the pair with the highest work of separation less the cost of its two cuts, which is the potential's less what the bare slabs gain in DFT. Band edges are those of the unstrained bulk crystals in HSE06, plus any spin–orbit shift from r²SCAN in VASP, lined up by the atoms' potentials in each slab's middle, and followed to the interface along any field there.", "check_against_measurements": {"summary": "The valence offsets were compared with published measurements on 103 pairs, whatever face was measured, and the conduction offsets on 40, many of them derived from measured gaps. They were 0.91 and 0.93 eV off (root mean square). Half of the valence offsets were within 0.38 eV, but 19 missed by over 1 eV, and the worst by 3.9 eV. Sorted afterwards, those with a face that is said to be made neutral by a partly filled plane, or with a warning of a field, did no better than predicting no change, and those with a gap of over 6 eV were about 1.2 eV off. The work and the dipole are unchecked. About a fifth of the library was added after this comparison: most of its magnets, ordered alloys and semimetals, every crystal of over 24 atoms, and those with Pr, Nd or a noble gas.", "properties": {"valence offset": {"bar": "missed, with a mean error in a change of 0.92 eV, against a bar of 0.35 and 1.76 for predicting no change", "least_change_taken_as_resolved": "0.95 eV"}, "conduction offset": {"bar": "missed, with a mean error in a change of 0.70 eV, against a bar of 0.35 and 1.42 for predicting no change", "least_change_taken_as_resolved": "0.95 eV"}}}, "known_limit": "Our DFT code often warns that a k-mesh, which is shifted off Γ, lacks the crystal's symmetry. For 107 bulk crystals with that warning, the HSE06 gaps were within 0.1 eV of VASP's. Its effect on the slabs is untested.", "warnings": ["Under this face, ScAlN₂'s ordered cell has planes with unlike shares of Sc and Al, where a random alloy's are alike. So its bare levels and the values belong to this ordering and ending, and needn't be the alloy's.", "ScAlN₂ is a small ordered cell, which stands for a crystal whose mixed atoms are usually disordered. Its gap and band edges may differ from a random one's by a few tenths of an eV.", "Nothing tests how far the two crystals would react in time, or whether this interface could be grown. Other faces, endings or oxygen contents can give very different values."], "substrate": {"formula": "KI", "space_group": "Fm-3m", "lattice_lengths_A": [7.013, 7.013, 7.013], "face": "(100)", "cells_in_the_ending": 1, "outer_planes_before_relaxing": "KI, KI at 3.5 Å", "on_the_relaxed_bare_face": "each element's outermost atom lies at a depth of 0.0 Å for I and 0.1 Å for K", "hse06_gap_eV": 4.71, "r2scan_rvv10_gap_without_spin_orbit_coupling_eV": 4.57, "spin_orbit_coupling_included": true, "bare_ionisation_energy_eV": 5.88, "bare_electron_affinity_eV": 1.17}, "film": {"formula": "ScAlN2", "space_group": "Pmc2_1", "lattice_lengths_A": [3.322, 5.916, 4.934], "face": "(010)", "cells_in_the_ending": 1, "outer_planes_before_relaxing": "ScN, AlN at 1.0 Å, AlN at 2.8 Å", "on_the_relaxed_bare_face": "each element's outermost atom lies at a depth of 0.0 Å for Sc, 0.0 Å for N and 0.9 Å for Al", "note": "The lattice lengths are the unstrained crystal's, and the bare levels the strained film's.", "hse06_gap_eV": 4.21, "r2scan_rvv10_gap_without_spin_orbit_coupling_eV": 3.37, "spin_orbit_coupling_included": false, "bare_ionisation_energy_eV": 4.49, "bare_electron_affinity_eV": 0.28}, "fit": "3 cells of ScAlN₂(010) on 2 of KI(100), with [001] along [011], in 49.2 Å² and 120 atoms; the film is strained by +0.5% and −0.5% in the plane and +0.0% along its normal", "values": {"valence_offset_eV": 1.79, "conduction_offset_eV": 1.29, "work_of_separation_J_per_m2": 0.89, "shortest_distance_across_A": 2.78, "interface_dipole_eV": 0.4, "alignment": "staggered (type II), with the lower conduction edge in KI and the higher valence edge in ScAlN₂"}, "standard_errors": {}, "definitions": {"valence_offset_eV": "The film's valence edge less the substrate's.", "conduction_offset_eV": "The film's conduction edge less the substrate's.", "work_of_separation_J_per_m2": "The energy to part the interface into two relaxed slabs, with the film still strained.", "shortest_distance_across_A": "The shortest distance between an atom of the substrate and one of the film.", "interface_dipole_eV": "How far joining raises the film's levels against the substrate's, from where a common vacuum level puts them."}, "search": ["the learned potential PET-MAD, with D3's dispersion, relaxed 32 placings, and has a work of separation of 0.97 J/m² for this one", "KI ends, before relaxing and in one cell of its face, in KI, KI at 3.5 Å", "ScAlN₂ ends, before relaxing and in one cell of its face, in ScN, AlN at 1.0 Å, AlN at 2.8 Å", "ScAlN₂'s indices are on its ordered cell's axes, and its (010) is the (10-10) face of its parent wurtzite"], "other_endings": [], "bonding": "shortest distance across 2.78 Å (N–K, the film's atom first); contacts within 1.17 times their covalent radii and 0.7 Å of both atoms' shortest: N–K 4.1 per nm² at 2.78–2.79 Å, Sc–I 6.1 per nm² at 3.01–3.20 Å", "structure": {"cell_A": [[4.959, 0.0, 0.0], [0.0, 9.918, 0.0], [0.0, 0.0, 56.0]], "symbols": "K I K I K I K I K I K I K I K I K I K I K I K I Sc N Al N N Al N Sc Sc N Al N N Al N Sc Sc N Al N N Al N Sc Sc N Al N N Al N Sc Sc N Al N N Al N Sc Sc N Al N N Al N Sc Sc N Al N N Al N Sc Sc N Al N N Al N Sc Sc N Al N N Al N Sc Sc N Al N N Al N Sc Sc N Al N N Al N Sc Sc N Al N N Al N Sc", "substrate_atoms": 24, "positions_from_the_learned_potential_A": [[2.48, 2.48, 7.16], [0.0, 0.0, 7.13], [0.01, 0.01, 10.64], [2.48, 2.48, 10.65], [2.48, 2.48, 14.15], [4.96, 0.0, 14.15], [0.0, 0.0, 17.66], [2.48, 2.48, 17.66], [2.46, 2.45, 21.04], [4.94, 9.89, 21.25], [4.93, 0.1, 24.85], [2.49, 2.46, 24.43], [2.48, 7.44, 7.16], [0.0, 4.96, 7.13], [0.01, 4.97, 10.64], [2.48, 7.44, 10.65], [2.48, 7.44, 14.15], [4.96, 4.96, 14.15], [0.0, 4.96, 17.66], [2.48, 7.44, 17.66], [2.46, 7.42, 21.14], [4.93, 4.94, 21.25], [4.93, 4.82, 24.88], [2.5, 7.43, 24.77], [4.7, 2.49, 48.87], [2.66, 2.48, 48.85], [2.22, 4.14, 48.01], [0.3, 4.14, 47.86], [2.77, 4.14, 46.2], [4.64, 4.14, 46.08], [0.09, 2.49, 45.17], [2.25, 2.49, 45.12], [4.73, 2.48, 43.06], [2.57, 2.49, 43.01], [2.17, 4.13, 42.08], [0.29, 4.14, 41.96], [2.77, 4.13, 40.31], [4.65, 4.13, 40.19], [0.09, 2.48, 39.26], [2.25, 2.48, 39.21], [4.73, 2.48, 37.14], [2.57, 2.49, 37.1], [2.17, 4.13, 36.16], [0.29, 4.14, 36.04], [2.77, 4.13, 34.4], [4.65, 4.13, 34.27], [0.09, 2.48, 33.34], [2.25, 2.48, 33.3], [4.73, 2.49, 31.23], [2.57, 2.49, 31.18], [2.16, 4.14, 30.26], [0.29, 4.14, 30.16], [2.77, 4.14, 28.47], [4.68, 4.13, 28.36], [0.17, 2.49, 27.49], [2.21, 2.49, 27.43], [4.7, 5.79, 48.87], [2.66, 5.79, 48.85], [2.22, 7.44, 48.01], [0.3, 7.44, 47.86], [2.77, 7.44, 46.2], [4.64, 7.45, 46.08], [0.09, 5.79, 45.17], [2.25, 5.79, 45.12], [4.73, 5.79, 43.06], [2.57, 5.79, 43.01], [2.17, 7.44, 42.08], [0.29, 7.44, 41.96], [2.77, 7.44, 40.31], [4.65, 7.44, 40.19], [0.09, 5.79, 39.26], [2.25, 5.79, 39.21], [4.73, 5.79, 37.14], [2.57, 5.79, 37.1], [2.17, 7.44, 36.16], [0.29, 7.44, 36.04], [2.77, 7.44, 34.4], [4.65, 7.44, 34.27], [0.09, 5.79, 33.34], [2.25, 5.79, 33.3], [4.73, 5.79, 31.23], [2.57, 5.79, 31.19], [2.17, 7.45, 30.3], [0.29, 7.45, 30.16], [2.79, 7.45, 28.54], [4.7, 7.44, 28.35], [0.17, 5.78, 27.49], [2.23, 5.83, 27.47], [4.7, 9.1, 48.87], [2.66, 9.1, 48.85], [2.22, 0.83, 48.01], [0.3, 0.83, 47.86], [2.77, 0.83, 46.2], [4.64, 0.83, 46.08], [0.09, 9.1, 45.17], [2.25, 9.1, 45.12], [4.73, 9.09, 43.06], [2.57, 9.1, 43.01], [2.17, 0.83, 42.08], [0.29, 0.83, 41.96], [2.77, 0.83, 40.31], [4.65, 0.83, 40.19], [0.09, 9.1, 39.26], [2.25, 9.09, 39.21], [4.73, 9.09, 37.14], [2.57, 9.1, 37.1], [2.17, 0.83, 36.16], [0.29, 0.83, 36.04], [2.77, 0.83, 34.4], [4.65, 0.83, 34.27], [0.09, 9.1, 33.34], [2.25, 9.09, 33.3], [4.73, 9.1, 31.23], [2.57, 9.11, 31.19], [2.16, 0.84, 30.26], [0.29, 0.84, 30.15], [2.77, 0.83, 28.47], [4.69, 0.84, 28.35], [0.17, 9.1, 27.49], [2.23, 9.06, 27.47]], "relaxed_positions_A": [[2.48, 2.48, 7.16], [0.0, 0.0, 7.13], [0.01, 0.01, 10.64], [2.48, 2.48, 10.65], [2.48, 2.48, 14.15], [4.96, 0.0, 14.15], [0.0, 0.0, 17.66], [2.48, 2.48, 17.66], [2.46, 2.46, 21.07], [4.94, 9.89, 21.2], [4.92, 0.09, 24.85], [2.47, 2.46, 24.44], [2.48, 7.44, 7.16], [0.0, 4.96, 7.13], [0.01, 4.97, 10.64], [2.48, 7.44, 10.65], [2.48, 7.44, 14.15], [4.96, 4.96, 14.15], [0.0, 4.96, 17.66], [2.48, 7.44, 17.66], [2.46, 7.42, 21.18], [4.94, 4.95, 21.2], [4.92, 4.83, 24.87], [2.49, 7.43, 24.74], [4.71, 2.49, 48.88], [2.67, 2.49, 48.86], [2.23, 4.14, 48.02], [0.31, 4.14, 47.87], [2.78, 4.14, 46.2], [4.65, 4.14, 46.08], [0.1, 2.49, 45.18], [2.26, 2.49, 45.13], [4.74, 2.48, 43.06], [2.58, 2.49, 43.02], [2.18, 4.14, 42.09], [0.3, 4.14, 41.96], [2.78, 4.14, 40.32], [4.65, 4.13, 40.2], [0.1, 2.49, 39.27], [2.26, 2.48, 39.22], [4.74, 2.48, 37.15], [2.58, 2.49, 37.1], [2.18, 4.14, 36.17], [0.3, 4.14, 36.05], [2.78, 4.14, 34.4], [4.65, 4.13, 34.28], [0.1, 2.49, 33.35], [2.26, 2.48, 33.3], [4.74, 2.49, 31.24], [2.58, 2.49, 31.18], [2.16, 4.14, 30.27], [0.29, 4.14, 30.16], [2.77, 4.15, 28.47], [4.68, 4.13, 28.36], [0.17, 2.49, 27.49], [2.22, 2.49, 27.45], [4.71, 5.79, 48.88], [2.67, 5.79, 48.86], [2.23, 7.45, 48.02], [0.31, 7.45, 47.87], [2.78, 7.45, 46.2], [4.65, 7.45, 46.08], [0.1, 5.79, 45.18], [2.26, 5.79, 45.13], [4.74, 5.79, 43.06], [2.58, 5.79, 43.02], [2.18, 7.44, 42.09], [0.3, 7.44, 41.96], [2.78, 7.44, 40.32], [4.65, 7.44, 40.2], [0.1, 5.79, 39.27], [2.26, 5.79, 39.22], [4.74, 5.79, 37.15], [2.58, 5.79, 37.1], [2.18, 7.44, 36.17], [0.3, 7.44, 36.05], [2.78, 7.44, 34.4], [4.65, 7.44, 34.28], [0.1, 5.79, 33.35], [2.26, 5.79, 33.3], [4.74, 5.79, 31.24], [2.58, 5.79, 31.19], [2.16, 7.45, 30.3], [0.29, 7.45, 30.15], [2.78, 7.45, 28.52], [4.69, 7.45, 28.34], [0.17, 5.78, 27.48], [2.23, 5.83, 27.47], [4.71, 9.1, 48.88], [2.67, 9.1, 48.86], [2.23, 0.83, 48.02], [0.31, 0.83, 47.87], [2.78, 0.84, 46.2], [4.65, 0.84, 46.08], [0.1, 9.1, 45.18], [2.26, 9.1, 45.13], [4.74, 9.1, 43.06], [2.58, 9.1, 43.02], [2.18, 0.83, 42.09], [0.3, 0.83, 41.96], [2.78, 0.83, 40.32], [4.65, 0.83, 40.2], [0.1, 9.1, 39.27], [2.26, 9.1, 39.22], [4.74, 9.1, 37.15], [2.58, 9.1, 37.1], [2.18, 0.83, 36.17], [0.3, 0.83, 36.05], [2.78, 0.83, 34.4], [4.65, 0.83, 34.28], [0.1, 9.1, 33.35], [2.26, 9.1, 33.3], [4.74, 9.1, 31.24], [2.58, 9.1, 31.19], [2.16, 0.83, 30.27], [0.29, 0.83, 30.16], [2.77, 0.82, 28.47], [4.68, 0.84, 28.36], [0.17, 9.11, 27.48], [2.23, 9.06, 27.47]], "largest_force_eV_per_A": 0.038}, "run_times": ["structure search with the learned potential PET-MAD and D3 (120 atoms): 207 s on 16 vCPUs (AMD EPYC).", "r²SCAN+rVV10 potentials and edges of a bulk crystal in our DFT code, 2 runs (2 to 8 atoms): 4 s each on 16 vCPUs (AMD EPYC).", "HSE06 band edges of a bulk crystal in our DFT code, 2 runs (2 to 8 atoms): 5 to 7 s each on 16 vCPUs (AMD EPYC).", "r²SCAN+rVV10 relaxation of a slab in our DFT code, 3 runs (24 to 120 atoms): 24 to 154 s each on 16 vCPUs (AMD EPYC, Intel Xeon).", "r²SCAN+rVV10 single point of a slab in our DFT code, 3 runs (24 to 120 atoms): 9 to 137 s each on 16 vCPUs (AMD EPYC)."]}